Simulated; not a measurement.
{"property": "the segregation of a surface solute to a step, and its effect on the step's energy", "crystal": "fcc Cu", "terrace": "(111)", "step": "the A step (close-packed, with a square microfacet)", "guest": "Ge", "series": ["Solutes at the A step (close-packed, with a square microfacet) on Cu(111), by the guest", "Ge as a solute at steps, by the surface and its step"], "method": "Plane-wave PAW DFT in VASP 6.6.1, in r²SCAN+rVV10, PBEsol and RPBE, with the datasets Cu and Ge_d (made for PBE), a cutoff of 400 eV and 0.3 eV of first-order Methfessel–Paxton smearing, from which the energies are extrapolated to none. In rVV10, b is 11.95. PBEsol relaxed the atoms, keeping their symmetry, until no force passed 0.017 eV/Å, with rough real-space projectors and 8 k-points in the whole zone. Each method's energy is a single point on that structure, stretched to the method's own bulk lattice, on 40 k-points in PBEsol and as dense a mesh in the others. The runs have no spin. There is no spin–orbit, zero-point or thermal term. No reconstruction was tried, though some real faces and edges have one. The slab is a (557) vicinal face of 84 atoms, about 5 layers thick with its lowest 42 atoms held, whose terraces are 12.4 Å wide. It has one guest in each 7.6 Å along the steps. The k-mesh is about 1.4 times as dense each way as our usual one. All sites share that cell and k-mesh, and the single points have a dipole correction.", "definitions": "The guest took the place of one Cu atom in the top layer: in the terrace's middle, in the step's edge, or in its foot, which is the lower terrace's first bare row. It was also added against the step, where the next row would begin, and in each sort of hollow in the terrace's middle. Those slabs have one more Cu atom, which is counted at the bulk metal's energy, as if it came from a kink. Deeper sites, kinks and pairs of guests weren't tried, and any of them may lie lower. The binding is the lowest energy in the terrace's middle less the lowest at the step, so a positive one means that the guest gathers at steps. The ratio of occupancies is the Boltzmann factor of that alone, for dilute guests in equilibrium. The change in the step's energy is for moving one guest from the terraces to each 7.6 Å of step. Distances are PBEsol's, with the edge and the terrace's plane taken at the unrelaxed sites, and neighbours' coordinates are along the step, across it towards the lower terrace, and up from the terrace. A change in the work function is from the clean slab's, is converged only to about 0.04 eV, and is left out where a run's density hadn't settled enough for that.", "known_errors": "This method missed our check against 30 observations of whether a guest gathers at steps, which asked it to beat always guessing steps. The sign of r²SCAN+rVV10's binding was right in 27 of the 29 that it was run on, and PBEsol's and RPBE's in 28 of 30, exactly as many as by that guess. Every wrong sign was that of a binding within about 0.06 eV of zero, and r²SCAN+rVV10's for Fe in Pt compared unlike magnetic states. The test is weak: only two of the observed guests stay on terraces, several were seen as rows and not as single atoms, and it doesn't test the binding's size. Those counts are for our usual k-mesh. On a denser one, r²SCAN+rVV10's binding of S on Cu(100) goes from just under zero to 0.02 eV, which makes that sign wrong too. The cell's size is the largest numerical error that we found. In PBEsol tests of guests on Cu, Mo and Ru, terraces about 1.5 times as wide moved the binding by 0.01 to 0.12 eV, which is 5 to 40% of those over 0.1 eV. From five to seven layers, that of Cu in Mo ranged from 0.30 to 0.35 eV. From five to eight, that of In in Cu fell from 0.13 to 0.09 eV, though on a denser k-mesh only from 0.11 to 0.10. Denser meshes moved four guests' bindings by at most 0.02 eV (17%), but that of S on a thinner slab of Cu(100) from 0.03 to 0.06 eV. For 40 guests on Cu and Ag that we chose for their sensitivity to the mesh, one 1.4 times as dense each way as our usual one moved the bindings by a median of 0.03 eV and by at most 0.05 eV, and those over 0.1 eV by 4 to 30%. On Al, a mesh 1.7 times as dense each way as our usual one moved them by up to 0.05 eV, which took that of Ag from 0.25 to 0.20 eV (20%). Relaxing in each method moved those of In and O on Cu, which have no spin, by under 0.01 eV (5%). In r²SCAN+rVV10 it lowered that of Mo in Cu, whose moment differs between methods, by 0.03 eV (19%). Randomly moved starts found no lower site in four cases.", "binding_to_the_step_eV": {"r²SCAN+rVV10": 0.11, "PBEsol": 0.1, "RPBE": 0.08}, "agreement": "The methods agree on its sign, and their range is 32% of their mean.", "energies_relative_to_that_in_the_terrace_eV": {"in the edge": {"r²SCAN+rVV10": -0.11, "PBEsol": -0.1, "RPBE": -0.08}, "in the foot": {"r²SCAN+rVV10": 0.3, "PBEsol": 0.26, "RPBE": 0.24}, "added against the step": {"r²SCAN+rVV10": 0.18, "PBEsol": 0.18, "RPBE": 0.15}, "added on the terrace": {"r²SCAN+rVV10": 1.02, "PBEsol": 1.02, "RPBE": 0.81}}, "lowest_at_the_step": {"r²SCAN+rVV10": "in the edge", "PBEsol": "in the edge", "RPBE": "in the edge"}, "check_of_the_k_mesh": "On the relaxations' mesh, which is about 2.1 times as coarse each way, PBEsol's binding changes by -75 meV (75%), and its energies relative to the terrace by up to 89 meV.", "log10_of_the_ratio_of_the_best_step_site's_occupancy_to_the_best_terrace_site's": {"25 °C": {"r²SCAN+rVV10": 1.9, "PBEsol": 1.7, "RPBE": 1.3}, "200 °C": {"r²SCAN+rVV10": 1.2, "PBEsol": 1.1, "RPBE": 0.8}, "400 °C": {"r²SCAN+rVV10": 0.8, "PBEsol": 0.8, "RPBE": 0.6}}, "change_in_the_step's_energy_at_this_coverage_meV_per_ang": {"r²SCAN+rVV10": -14, "PBEsol": -13, "RPBE": -10}, "clean_step_energy_from_thicker_slabs_meV_per_ang": {"r²SCAN+rVV10": 132, "PBEsol": 125, "RPBE": 91}, "sites": [{"site": 1, "place": "in the terrace", "nearest_atoms": "6 Cu of the terrace at 2.51 to 2.54 Å and 3 Cu beneath the surface at 2.66 Å", "above_the_terrace's_plane_ang": 0.15, "energy_relative_to_that_in_the_terrace_eV": {"r²SCAN+rVV10": 0.0, "PBEsol": 0.0, "RPBE": 0.0}, "change_in_the_work_function_eV": {"PBEsol": -0.04}, "neighbours_from_the_guest_ang": ["Cu -1.26 -2.17 -0.16", "Cu 1.26 -2.17 -0.16", "Cu -1.27 2.17 -0.18", "Cu 1.27 2.17 -0.18", "Cu 2.53 0.00 -0.17", "Cu -2.53 0.00 -0.17", "Cu 0.00 1.44 -2.24", "Cu -1.26 -0.73 -2.23", "Cu 1.26 -0.73 -2.23"]}, {"site": 2, "place": "in the edge", "nearest_atoms": "2 Cu of the terrace at 2.49 Å, 2 Cu of the edge at 2.51 Å, 1 Cu of the foot at 2.54 Å and 2 Cu beneath the surface at 2.55 Å", "beyond_the_edge_ang": -0.1, "above_the_edge_ang": -0.01, "energy_relative_to_that_in_the_terrace_eV": {"r²SCAN+rVV10": -0.11, "PBEsol": -0.1, "RPBE": -0.08}, "change_in_the_work_function_eV": {"PBEsol": 0.04}, "neighbours_from_the_guest_ang": ["Cu 1.26 -2.15 -0.04", "Cu -1.26 -2.15 -0.04", "Cu 2.51 0.01 -0.11", "Cu -2.51 0.01 -0.11", "Cu 0.00 1.59 -1.98", "Cu 1.26 -0.61 -2.13", "Cu -1.26 -0.61 -2.13"]}, {"site": 3, "place": "in the foot", "nearest_atoms": "1 Cu of the edge at 2.46 Å, 2 Cu of the terrace at 2.47 Å, 2 Cu of the foot at 2.54 Å and 5 Cu beneath the surface at 2.63 to 2.71 Å", "beyond_the_edge_ang": 1.59, "above_the_edge_ang": -1.87, "energy_relative_to_that_in_the_terrace_eV": {"r²SCAN+rVV10": 0.3, "PBEsol": 0.26, "RPBE": 0.24}, "neighbours_from_the_guest_ang": ["Cu 0.00 -1.73 1.75", "Cu 1.28 2.11 -0.21", "Cu -1.28 2.11 -0.21", "Cu 2.54 -0.08 -0.14", "Cu -2.54 -0.08 -0.14", "Cu 0.00 1.33 -2.27", "Cu 1.27 -2.31 -0.26", "Cu -1.27 -2.31 -0.26", "Cu 1.25 -0.84 -2.25", "Cu -1.25 -0.84 -2.25"]}, {"site": 4, "place": "added against the step", "nearest_atoms": "2 Cu of the foot at 2.44 Å, 2 Cu of the edge at 2.46 Å and 1 Cu of the terrace at 2.48 Å", "beyond_the_edge_ang": 2.05, "above_the_edge_ang": -0.12, "energy_relative_to_that_in_the_terrace_eV": {"r²SCAN+rVV10": 0.18, "PBEsol": 0.18, "RPBE": 0.15}, "change_in_the_work_function_eV": {"PBEsol": 0.05}, "neighbours_from_the_guest_ang": ["Cu 1.32 -0.55 -1.97", "Cu -1.32 -0.55 -1.97", "Cu 1.27 -2.10 0.03", "Cu -1.27 -2.10 0.03", "Cu 0.00 1.62 -1.87"]}, {"site": 5, "place": "added on the terrace, in an fcc hollow", "nearest_atoms": "3 Cu of the terrace at 2.37 to 2.38 Å", "above_the_terrace's_plane_ang": 1.79, "energy_relative_to_that_in_the_terrace_eV": {"r²SCAN+rVV10": 1.02, "PBEsol": 1.02, "RPBE": 0.81}, "neighbours_from_the_guest_ang": ["Cu -1.32 -0.72 -1.83", "Cu 1.32 -0.72 -1.83", "Cu 0.00 1.52 -1.83"]}, {"site": 6, "place": "added on the terrace, in an hcp hollow", "nearest_atoms": "3 Cu of the terrace at 2.36 to 2.38 Å", "above_the_terrace's_plane_ang": 1.79, "energy_above_this_place's_lowest_in_the_relaxations_eV": {"PBEsol": 0.0}}], "clean_slab_in_PBEsol": {"work_function_eV": 4.78, "atom_of_the_terrace": {"neighbours_within_3.0_ang": 9, "filled_d_states'_centre_relative_to_the_Fermi_level_eV": -2.59}, "atom_of_the_foot": {"neighbours_within_3.0_ang": 10, "filled_d_states'_centre_relative_to_the_Fermi_level_eV": -2.65}, "atom_of_the_edge": {"neighbours_within_3.0_ang": 7, "filled_d_states'_centre_relative_to_the_Fermi_level_eV": -2.41}}, "bulk_lattices_ang": {"r²SCAN+rVV10": {"a": 3.571}, "PBEsol": {"a": 3.57}, "RPBE": {"a": 3.677}}, "run_times": ["r²SCAN+rVV10 fit of a bulk lattice, in VASP (1 atoms): 269 s on 16 vCPUs (AMD EPYC).", "PBEsol fit of a bulk lattice, in VASP (1 atoms): 50 s on 16 vCPUs (AMD EPYC).", "RPBE fit of a bulk lattice, in VASP (1 atoms): 55 s on 16 vCPUs (AMD EPYC).", "PBEsol relaxation of a slab, in VASP (28 atoms): 550 s on 16 vCPUs (AMD EPYC).", "PBEsol relaxation of a slab, in VASP, 6 runs (84 to 85 atoms): 734 to 1,104 s each on 32 vCPUs (AMD EPYC, Intel Xeon).", "PBEsol single point of a slab, in VASP, 7 runs (84 to 85 atoms): 1,334 to 3,162 s each on 32 vCPUs (AMD EPYC, Intel Xeon).", "r²SCAN+rVV10 single point of a slab, in VASP, 5 runs (84 to 85 atoms): 2,722 to 5,224 s each on 32 vCPUs (AMD EPYC, Intel Xeon).", "RPBE single point of a slab, in VASP, 5 runs (84 to 85 atoms): 2,003 to 3,190 s each on 32 vCPUs (AMD EPYC, Intel Xeon)."]}